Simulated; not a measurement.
{"title": "Electromigration barriers: the Au interstitial in AuAl", "crystal": {"formula": "AuAl", "structure": "space group P2_1/m", "space group": "P2_1/m (11)", "r²SCAN conventional cell's edges in Å, and its angles": [6.331, 3.42, 6.349, 90.0, 92.222, 90.0]}, "method": "Plane-wave PAW DFT in our DFT code, in a periodic cell of 96 sites, at the perfect crystal's lattice at 0 K, with no spin–orbit coupling or zero-point energy. The learned potential PET-MAD proposed the starting structures, and gives none of the values. Structures and vibrations are r²SCAN's, without spin, with 0.25 eV of Gaussian smearing and k-points about 0.25 Å⁻¹ apart. Energies are single points on an interpolated mesh that is three times as fine, extrapolated from 0.15 eV of smearing to none, each with a search for lower electronic and magnetic states at 0.34 Å⁻¹. PBEsol and RPBE take those structures, scaled to their own volumes of the crystal. The smooth cutoff's middle is 420 eV in r²SCAN and 360 eV in the others. Each energy is corrected to zero pressure, by r²SCAN's stress and bulk modulus. The vibrations of form 2, the saddle of hop 3 and the saddle of hop 4 were run separately, in 31 minutes on an H100, and aren't among its listed runs.", "lab_check": "This method missed its lab check. The main method differed from the measured values of 12 energies of vacancies' formation and migration by 12% on average; 5 elements' activation energies of self-diffusion by 3% on average; 5 elements' diffusion coefficients at high temperatures by a factor of 6.9 on average (all too low); 7 tracers' activation energies in compounds by 27% on average (5 too high); and 4 tracers' diffusion coefficients in compounds by a factor of 110 on average (all too low). Those are in Al, Co, Cu, Mo, MoSi2, Ni2Si, Ni3Al, NiAl, TiAl and W, and we found no firm value for Ru, Rh or Ir. Only the compounds' tracers were outside our limits. Compounds were taken as exactly stoichiometric, though a slight excess of one element can move their energies by more than these misses.", "our_tests": "In r²SCAN, in five or six crystals of high symmetry, cells of over twice the size moved 24 single defects' formation energies by 2% on average (0.13 eV at most), and 10 vacancies' barriers by 2% (0.08 eV). One of those cells' 9 searches for an interstitial missed its lowest form, by 0.2 eV. Denser k-points moved such energies by under 1% on average, and prefactors by up to threefold. A second search, on another potential, repeated 20 of 20 defects' barriers, and VASP's single points differed on 13 by under 1% on average (0.04 eV at most). A search can still miss a lower form or route. ", "about": "As this defect travels it carries 1 Au atom with it. A migration barrier is the highest saddle of the lowest route found on which the defect advances without end, over the lowest form that has the same atoms, which needn't lie on that route. How much it carries depends on its number too, so the activation energy adds its formation energy, with atoms taken from or given to the bulk. That is an effective energy at 300 °C, with the chemical potentials that the bulk's single defects set at the exact composition. Rates are from classical harmonic transition-state theory, with the forms in equilibrium with each other, and are poor for barriers under about 0.15 eV. All methods use r²SCAN's vibrations of all the free atoms, in which any mode under 0.7 THz counts as that, but for a saddle's unstable one. Diffusion is that of a walk on the listed hops. A hop with no prefactor of its own takes that of r²SCAN's limiting one, and a form with no vibrations of its own takes the entropy of r²SCAN's lowest. The walk's count of parallel paths can be threefold off. The temperatures stand for a working chip, an accelerated test and the hottest step in making its wiring, at zero pressure. The current's force isn't calculated here. Lengths are in Å, volumes in Å³, charges in e and moments in μB. Bader charges are rough, and are left out where the program found their basins unstable.", "search": {"about": "The potential tried the extra atom's hops, alone and in exchange with a neighbour. The defect could have at most two further misplaced atoms or empty sites, within about 5 Å. It sought no saddle over 7 eV. r²SCAN screened the likely hops by single points, and refined the lowest routes by climbing-image elastic bands.", "on the potential": {"forms": 8, "elastic bands": 141}, "in r²SCAN": {"single points": 26, "relaxations": 3, "elastic bands": 7}}, "effective formation energy of its lowest form, eV": {"r²SCAN": 1.83, "PBEsol": 1.65, "RPBE": 1.64, "spread": "0.19 eV, or 11% of their mean size"}, "supercell": [[12.6613, 0.0, 0.0009], [0.4934, 0.0, -12.6877], [6.084, 10.2602, 6.3443]], "perfect crystal, in r²SCAN": {"Al": {"mean Bader charge": 1.92, "mean Bader volume": 7.05}, "Au": {"mean Bader charge": -1.92, "mean Bader volume": 27.25}}, "forms, with energies over each method's lowest": [{"form": 1, "energy, eV": {"r²SCAN": 0.0, "PBEsol": 0.0, "RPBE": 0.0}, "in r²SCAN": {"parts": [{"part": "Au interstitial", "neighbours": {"Al": "2 at 2.43, 1 at 2.51, 1 at 2.61", "Au": "3 at 2.76, 1 at 2.85, 2 at 2.87"}, "Bader charge": -1.66, "Bader volume": 22.5}], "structure": {"elements, in order": "Al48Au49", "positions": [[13.3741, 0.8574, -5.2075], [3.6278, 2.5282, -4.326], [2.9604, 0.8595, -2.0158], [6.1272, 2.5417, -7.5117], [13.634, 0.8431, -11.5451], [3.9043, 2.5638, -10.6374], [3.1269, 0.8554, -8.3861], [12.204, 2.5891, -1.1146], [7.0234, 0.8599, -5.2643], [10.0278, 2.5748, -4.3172], [9.2597, 0.8904, -2.0383], [12.4569, 2.5371, -7.4697], [7.2277, 0.728, -11.4804], [10.315, 2.5579, -10.573], [9.5027, 0.8164, -8.3859], [12.2029, 5.9594, -1.1149], [7.0361, 4.274, -5.3001], [10.0284, 5.974, -4.3158], [9.2702, 4.2739, -2.0644], [12.4565, 6.0124, -7.4707], [6.8517, 4.2741, 1.3231], [9.8215, 5.9921, 2.1139], [9.463, 4.275, -8.3952], [12.2174, 9.3989, -1.133], [7.0235, 7.6899, -5.2636], [9.9714, 9.3461, -4.2321], [9.2591, 7.66, -2.0386], [11.9411, 9.3635, 5.213], [6.735, 7.8234, 1.2081], [9.7068, 9.3898, 2.0202], [9.0082, 7.7324, 4.3019], [5.7872, 6.4775, -1.1773], [13.3652, 4.2757, -5.1941], [16.2853, 6.0248, -4.3264], [2.9454, 4.2761, -2.0612], [6.1279, 6.0087, -7.5109], [13.1035, 4.2749, 1.1451], [16.0716, 5.987, 2.0505], [3.1228, 4.2751, -8.4205], [5.8577, 9.4455, -1.1323], [13.374, 7.6916, -5.2073], [16.2855, 9.4187, -4.3227], [15.6203, 7.6914, -2.0153], [5.6405, 9.4108, 5.2103], [13.1395, 7.707, 1.1429], [16.0558, 9.4639, 2.1124], [15.2947, 7.6956, 4.3022], [5.7916, 2.0671, -1.178], [1.9617, 2.5658, -0.1375], [4.5945, 0.8474, -6.2387], [13.9795, 2.546, -3.1242], [5.2587, 0.8186, -3.3063], [2.2087, 2.5847, -6.4811], [4.2771, 0.7435, 0.273], [14.2008, 2.5564, -9.4923], [5.4974, 0.838, -9.4995], [8.3615, 2.3492, 0.0504], [10.9382, 0.8572, -6.1925], [7.6679, 2.4961, -3.2749], [11.6123, 0.8817, -3.1766], [8.5593, 2.5576, -6.5053], [10.7454, 0.8264, 0.1293], [7.8941, 2.5177, -9.5038], [11.8571, 0.8013, -9.5457], [8.3593, 6.2007, 0.0504], [10.9539, 4.2749, -6.2416], [7.6685, 6.0531, -3.2743], [11.6227, 4.2741, -3.1966], [8.559, 5.991, -6.503], [10.6561, 4.2742, 0.1375], [7.4003, 6.0316, 3.1835], [11.8643, 4.2749, -9.4931], [8.2901, 9.3942, -0.1608], [10.9377, 7.6907, -6.1925], [7.6391, 9.3864, -3.1312], [11.6119, 7.6694, -3.1764], [8.5313, 9.3784, -6.4612], [10.7447, 7.7218, 0.1285], [7.3936, 9.4507, 3.2231], [11.3631, 7.7494, 3.1422], [14.6225, 5.9851, -0.1373], [4.6121, 4.2754, -6.3113], [13.9778, 6.0041, -3.1238], [5.1839, 4.2791, -3.4187], [14.8697, 5.9657, -6.4828], [4.3131, 4.2751, 0.1801], [13.7072, 5.9941, 3.1946], [5.4991, 4.2758, -9.5408], [14.6146, 9.4307, -0.1167], [17.2559, 7.7028, -6.238], [13.9708, 9.3609, -3.1215], [5.2593, 7.7292, -3.305], [14.8669, 9.4156, -6.5032], [16.9393, 7.8075, 0.2728], [13.7233, 9.4244, 3.2131], [5.0043, 7.7113, 3.1883], [6.8135, 4.2737, -1.1859]]}}}, {"form": 2, "energy, eV": {"r²SCAN": 0.1, "PBEsol": 0.14, "RPBE": 0.08}, "in r²SCAN": {"parts": [{"part": "Au interstitial", "neighbours": {"Al": "1 at 2.47, 2 at 2.50, 1 at 2.54", "Au": "1 at 2.71, 1 at 2.78, 1 at 2.83, 1 at 2.85, 1 at 3.00"}}], "dumbbell": "Au and Al share Al's site, 2.47 Å apart.", "other atoms far off any site, with that distance": [["Al", 1.32]], "its vibrations' entropy over form 1's, with thermal expansion, in k": 0.4, "its share of these defects at 300 °C": 0.27}}], "hops, with energies likewise": [{"hop": 1, "from form": 2, "to form": 2, "moves": ["Al goes 1.35 Å, from off the sites to Al's site", "Al goes 1.35 Å, from Al's site to off the sites"], "saddle, eV": {"r²SCAN": 0.2, "PBEsol": 0.22, "RPBE": 0.15}}, {"hop": 2, "from form": 2, "to form": 2, "moves": ["Au goes 2.58 Å along about ⟨010⟩"], "saddle, eV": {"r²SCAN": 0.45, "PBEsol": 0.47, "RPBE": 0.39}, "r²SCAN Vineyard prefactor from form 1, THz": 4.4}, {"hop": 3, "from form": 2, "to form": 1, "moves": ["Au goes 3.51 Å", "Al goes 0.61 Å", "Al goes 1.37 Å, from off the sites to Al's site"], "saddle, eV": {"r²SCAN": 0.55, "PBEsol": 0.58, "RPBE": 0.49}, "r²SCAN Vineyard prefactor from form 1, THz": 1.4}, {"hop": 4, "from form": 2, "to form": 2, "moves": ["Au goes 2.59 Å", "Al goes 1.15 Å, from off the sites to Al's site", "Al goes 1.15 Å, from Al's site to off the sites"], "saddle, eV": {"r²SCAN": 0.9, "PBEsol": 0.95, "RPBE": 0.73}, "r²SCAN Vineyard prefactor from form 1, THz": 3.9}, {"hop": 5, "from form": 1, "to form": 2, "moves": ["Au goes 3.91 Å", "Al swings aside and back", "Al goes 1.35 Å, from Al's site to off the sites"], "saddle, eV": {"r²SCAN": 0.99, "PBEsol": 1.04, "RPBE": 0.85}, "r²SCAN Vineyard prefactor from form 1, THz": 3.6}, {"hop": 6, "from form": 1, "to form": 2, "moves": ["Au goes 2.34 Å, from off the sites to Au's site", "Au goes 2.32 Å along about ⟨1-22⟩, from Au's site to off the sites", "Al goes 1.28 Å, from Al's site to off the sites"], "saddle, eV": {"r²SCAN": 1.05, "PBEsol": 1.03, "RPBE": 0.87}, "r²SCAN Vineyard prefactor from form 1, THz": 4.2}], "directions": {"across (100)": {"the hops in one period of r²SCAN's route, each in some orientation and sense": [5, 3], "limiting hop": {"r²SCAN": 5, "PBEsol": 6, "RPBE": 5}, "migration barrier, eV": {"r²SCAN": 0.99, "PBEsol": 1.03, "RPBE": 0.85, "spread": "0.17 eV, or 18% of their mean size"}, "activation energy, with its formation, eV": {"r²SCAN": 2.82, "PBEsol": 2.68, "RPBE": 2.5, "spread": "0.32 eV, or 12% of their mean size"}, "r²SCAN migration volume": 1.8, "rates": {"r²SCAN unstable mode, i THz": 0.7, "r²SCAN Vineyard prefactor from form 1, in the fixed cell, THz": 3.6, "prefactor with thermal expansion, as used, THz": 7.2, "prefactor in a method with another limiting hop or lowest form, from r²SCAN's vibrations of those, with thermal expansion, as used, THz": {"PBEsol": 15.0}, "log10 of the passages over one such saddle each way, per second, over the number of defects in the lowest form": {"100 °C": {"r²SCAN": -0.5, "PBEsol": -0.7, "RPBE": 1.3, "spread": 2.0}, "300 °C": {"r²SCAN": 4.2, "PBEsol": 4.1, "RPBE": 5.3, "spread": 1.2}, "400 °C": {"r²SCAN": 5.5, "PBEsol": 5.5, "RPBE": 6.5, "spread": 1.0}}}, "log10 of the defect's own diffusion coefficient at 300 °C, in cm²/s": {"r²SCAN": -9.9, "PBEsol": -10.0, "RPBE": -8.6}, "limiting saddle, in r²SCAN": {"moving atoms": [{"element": "Au", "off the straight line": 0.51, "neighbours": {"Al": "1 at 2.39, 1 at 2.84, 1 at 2.89", "Au": "2 at 2.62, 1 at 2.81, 1 at 2.87, 1 at 3.04"}}, {"element": "Al", "off the straight line": 0.81, "neighbours": {"Au": "1 at 2.39, 1 at 2.54, 1 at 2.64, 1 at 2.68, 1 at 2.75, 1 at 2.87, 1 at 2.91", "Al": "1 at 2.56, 1 at 2.61, 1 at 2.64"}}, {"element": "Al", "off the straight line": 0.16, "neighbours": {"Au": "1 at 2.63, 2 at 2.65, 1 at 2.67, 1 at 2.74, 1 at 2.81, 1 at 2.89", "Al": "1 at 2.85, 1 at 3.06"}}], "structure": {"elements, in order": "Al48Au49", "positions": [[13.3249, 0.8595, -5.173], [3.6805, 2.5471, -4.3172], [2.8542, 0.8314, -2.0957], [6.1188, 2.5792, -7.4585], [13.5857, 0.8818, -11.6], [3.8829, 2.5273, -10.6747], [3.0953, 0.8459, -8.4156], [12.1867, 2.593, -1.1603], [6.9456, 0.6469, -5.348], [9.9843, 2.6438, -4.1895], [9.1652, 1.0351, -1.9798], [12.4537, 2.5037, -7.4842], [7.0601, 0.499, -11.4203], [10.3386, 2.5573, -10.4985], [9.4544, 0.8136, -8.339], [12.4552, 5.9104, -1.0714], [6.9775, 4.3297, -5.245], [10.0193, 5.9985, -4.4923], [10.0022, 5.5681, -1.8898], [12.4397, 5.9685, -7.4295], [6.7506, 4.2094, 1.1277], [9.752, 5.982, 2.1237], [9.4572, 4.2433, -8.3426], [12.1756, 9.3059, -1.1296], [6.9933, 7.6899, -5.2484], [10.0145, 9.4397, -4.3339], [9.138, 7.9742, -2.0918], [11.9475, 9.4063, 5.1851], [6.7302, 7.7596, 1.1635], [9.7282, 9.3175, 2.014], [8.935, 7.6864, 4.2743], [5.8853, 5.9783, -1.1645], [13.407, 4.244, -5.2717], [16.3757, 5.993, -4.3147], [2.9139, 4.2989, -2.0682], [6.0705, 5.977, -7.5345], [13.1666, 4.2217, 1.1884], [16.1206, 5.9614, 2.1165], [3.1266, 4.2388, -8.3941], [5.8452, 9.3927, -1.1044], [13.3405, 7.7111, -5.223], [16.2612, 9.3872, -4.313], [15.6292, 7.6445, -2.0276], [5.5901, 9.4242, 5.2143], [13.101, 7.6836, 1.1903], [16.0459, 9.4386, 2.0604], [15.295, 7.7219, 4.2766], [5.923, 2.4947, -1.1825], [1.9648, 2.5506, -0.1773], [4.5781, 0.8044, -6.2774], [13.9731, 2.5773, -3.1621], [5.1675, 0.7764, -3.2106], [2.2177, 2.5075, -6.4779], [4.307, 0.8299, 0.0743], [14.1777, 2.5473, -9.493], [5.4758, 0.8859, -9.4362], [8.1299, 2.1572, 0.3814], [10.9136, 0.8765, -6.1656], [7.4885, 2.304, -3.5792], [11.5564, 0.8812, -3.1653], [8.5144, 2.5341, -6.412], [10.6931, 0.8784, 0.1529], [7.8866, 2.5475, -9.4562], [11.8106, 0.7742, -9.5088], [8.2057, 6.0343, 0.0501], [10.933, 4.186, -6.2131], [7.6536, 6.0635, -3.242], [11.7107, 4.3299, -3.2961], [8.498, 5.9801, -6.5278], [10.7491, 4.2303, 0.2551], [7.3533, 5.9308, 3.1828], [11.8617, 4.3114, -9.4675], [8.2682, 9.4252, -0.1148], [10.9154, 7.7204, -6.265], [7.5665, 9.4814, -3.2566], [11.5655, 7.6561, -3.1882], [8.5058, 9.3912, -6.4921], [10.6919, 7.5629, 0.0551], [7.3446, 9.3951, 3.1959], [11.3471, 7.685, 3.1874], [14.7094, 5.9598, -0.03], [4.5751, 4.276, -6.2382], [14.0279, 6.0378, -3.2017], [5.283, 4.2575, -3.2115], [14.8647, 5.9983, -6.4742], [4.3866, 4.2252, 0.0885], [13.7199, 5.9805, 3.2217], [5.4911, 4.1991, -9.5536], [14.6485, 9.3143, -0.1498], [17.2484, 7.691, -6.2344], [13.9475, 9.3242, -3.0638], [5.2644, 7.7277, -3.2068], [14.875, 9.4069, -6.5328], [17.0286, 7.6605, 0.1608], [13.7139, 9.462, 3.2169], [4.9969, 7.7294, 3.1578], [8.4063, 3.8017, -1.6382]]}}}, "along b": {"the hops in one period of r²SCAN's route, each in some orientation and sense": [2, 1], "limiting hop": {"r²SCAN": 2, "PBEsol": 2, "RPBE": 2}, "migration barrier, eV": {"r²SCAN": 0.45, "PBEsol": 0.47, "RPBE": 0.39, "spread": "0.08 eV, or 18% of their mean size"}, "form 1 isn't on this route, whose barrier from its own lowest form is, in eV": {"r²SCAN": 0.35, "PBEsol": 0.33, "RPBE": 0.31}, "activation energy, with its formation, eV": {"r²SCAN": 2.28, "PBEsol": 2.12, "RPBE": 2.03, "spread": "0.25 eV, or 12% of their mean size"}, "r²SCAN migration volume": -2.2, "rates": {"r²SCAN unstable mode, i THz": 0.1, "r²SCAN Vineyard prefactor from form 1, in the fixed cell, THz": 4.4, "prefactor with thermal expansion, as used, THz": 2.0, "log10 of the passages over one such saddle each way, per second, over the number of defects in the lowest form": {"100 °C": {"r²SCAN": 6.2, "PBEsol": 6.0, "RPBE": 7.0, "spread": 1.0}, "300 °C": {"r²SCAN": 8.3, "PBEsol": 8.2, "RPBE": 8.9, "spread": 0.7}, "400 °C": {"r²SCAN": 8.9, "PBEsol": 8.8, "RPBE": 9.4, "spread": 0.6}}}, "log10 of the defect's own diffusion coefficient at 300 °C, in cm²/s": {"r²SCAN": -6.8, "PBEsol": -6.8, "RPBE": -6.3}, "limiting saddle, in r²SCAN": {"moving atoms": [{"element": "Au", "off the straight line": 0.51, "neighbours": {"Al": "1 at 2.44, 1 at 2.67, 1 at 2.71", "Au": "1 at 2.69, 1 at 2.78, 1 at 2.90, 1 at 2.95, 1 at 3.07, 1 at 3.13"}}], "structure": {"elements, in order": "Al48Au49", "positions": [[5.8913, 2.4722, -1.1782], [13.327, 0.8537, -5.2517], [3.7276, 2.4869, -4.2629], [0.8502, 0.8584, -1.4483], [6.1603, 2.6018, -7.4804], [13.6276, 0.8516, -11.4407], [3.9345, 2.5584, -10.5878], [3.1258, 0.8533, -8.3528], [12.0619, 2.9555, -1.1887], [7.1546, 0.8552, -5.3142], [10.0511, 2.6118, -4.3142], [9.2281, 0.8537, -2.0994], [12.4615, 2.5791, -7.482], [7.3542, 0.8528, -11.5308], [10.2707, 2.5454, -10.6704], [9.4901, 0.854, -8.412], [12.1996, 6.0405, -1.13], [7.0685, 4.2908, -5.2101], [9.9515, 6.0731, -4.3402], [9.3035, 4.3434, -2.0367], [12.4462, 6.0511, -7.4861], [6.8056, 4.2448, 1.1278], [9.7485, 6.0403, 2.0965], [9.4908, 4.2762, -8.4147], [12.2467, 9.3643, -1.1362], [7.0007, 7.591, -5.1601], [10.0161, 9.4061, -4.2414], [9.2615, 7.7071, -2.0101], [11.9855, 9.4883, 5.1681], [6.7715, 7.6354, 1.0565], [9.7943, 9.4978, 2.1044], [9.0313, 7.7433, 4.2985], [5.8712, 5.9206, -1.1378], [13.3456, 4.3435, -5.296], [16.3199, 5.9292, -4.2478], [2.9527, 4.2131, -2.0464], [6.1208, 5.9325, -7.4778], [13.0802, 4.382, 1.1853], [16.0367, 5.8986, 2.0037], [3.1738, 4.2624, -8.3599], [5.8853, 9.3895, -1.1375], [13.384, 7.7196, -5.2125], [16.3555, 9.4206, -4.3238], [15.5724, 7.6899, -2.0688], [5.4878, 9.017, 5.1569], [13.1526, 7.6756, 1.1334], [16.1405, 9.357, 2.0291], [15.3926, 7.6265, 4.306], [4.6571, 0.8507, -6.2433], [13.9013, 2.7423, -3.3212], [5.5981, 0.8456, -3.3533], [2.229, 2.5606, -6.4259], [4.4514, 0.843, 0.2826], [14.2161, 2.5796, -9.4762], [5.529, 0.8537, -9.4708], [8.3348, 2.5578, -0.157], [10.9434, 0.8547, -6.2618], [7.7382, 2.6706, -3.1469], [11.6008, 0.8556, -3.222], [8.5926, 2.6011, -6.4921], [10.7914, 0.8541, 0.0043], [7.9025, 2.5571, -9.5043], [11.8374, 0.8538, -9.5488], [8.2957, 5.9735, -0.1266], [10.9466, 4.318, -6.2461], [7.6454, 6.0079, -3.12], [11.5753, 4.4199, -3.2783], [8.5545, 5.997, -6.5175], [10.6404, 4.3903, 0.2471], [7.4166, 5.9945, 3.1991], [11.8417, 4.2781, -9.5075], [8.314, 9.4108, -0.0786], [10.9687, 7.7733, -6.2199], [7.6386, 9.3851, -3.1319], [11.6229, 7.6874, -3.2027], [8.5094, 9.282, -6.3674], [10.703, 7.7278, 0.1688], [7.3353, 9.2397, 3.0456], [11.3847, 7.7314, 3.1442], [14.6386, 5.9683, -0.1748], [4.6208, 4.2494, -6.1842], [13.9941, 5.9649, -3.1387], [5.3051, 4.2506, -3.2007], [14.8744, 5.9996, -6.4765], [4.3916, 4.1961, 0.1246], [13.7268, 5.9664, 3.2222], [5.537, 4.2791, -9.5479], [14.6771, 9.3683, -0.1463], [17.2219, 7.5775, -6.0954], [13.9866, 9.4111, -3.1595], [5.2631, 7.6866, -3.1628], [14.9155, 9.4072, -6.4989], [17.0317, 7.652, 0.099], [13.8283, 9.2958, 3.1929], [5.0039, 7.5501, 3.0663], [1.9254, 2.6936, -0.0169], [3.1773, 0.9145, -2.1824]]}}}, "across (001)": {"the hops in one period of r²SCAN's route, each in some orientation and sense": [6, 4, 5], "limiting hop": {"r²SCAN": 6, "PBEsol": 6, "RPBE": 6}, "migration barrier, eV": {"r²SCAN": 1.05, "PBEsol": 1.03, "RPBE": 0.87, "spread": "0.18 eV, or 18% of their mean size"}, "activation energy, with its formation, eV": {"r²SCAN": 2.88, "PBEsol": 2.68, "RPBE": 2.52, "spread": "0.37 eV, or 14% of their mean size"}, "r²SCAN migration volume": 3.3, "rates": {"r²SCAN unstable mode, i THz": 1.1, "r²SCAN Vineyard prefactor from form 1, in the fixed cell, THz": 4.2, "modes too soft to be harmonic, which count as 0.7 THz, with a slightly unstable one negative": [0.6], "prefactor with thermal expansion, as used, THz": 15.0, "log10 of the passages over one such saddle each way, per second, over the number of defects in the lowest form": {"100 °C": {"r²SCAN": -1.0, "PBEsol": -0.7, "RPBE": 1.4, "spread": 2.4}, "300 °C": {"r²SCAN": 3.9, "PBEsol": 4.1, "RPBE": 5.5, "spread": 1.6}, "400 °C": {"r²SCAN": 5.3, "PBEsol": 5.5, "RPBE": 6.6, "spread": 1.3}}}, "log10 of the defect's own diffusion coefficient at 300 °C, in cm²/s": {"r²SCAN": -10.3, "PBEsol": -10.1, "RPBE": -8.8}, "limiting saddle, in r²SCAN": {"moving atoms": [{"element": "Au", "off the straight line": 0.4, "neighbours": {"Al": "1 at 2.44, 1 at 2.55, 1 at 2.59, 1 at 2.95", "Au": "1 at 2.63, 1 at 2.70, 1 at 2.99"}, "Bader charge": -1.36, "Bader volume": 24.7}, {"element": "Au", "off the straight line": 0.55, "neighbours": {"Al": "1 at 2.44, 1 at 2.58, 1 at 2.76", "Au": "1 at 2.63, 1 at 2.73, 1 at 2.83, 1 at 2.99"}, "Bader charge": -1.12, "Bader volume": 23.7}, {"element": "Al", "off the straight line": 0.26, "neighbours": {"Au": "1 at 2.44, 2 at 2.48, 1 at 2.65, 1 at 2.68, 1 at 2.82", "Al": "1 at 2.86, 1 at 2.89"}, "Bader charge": 2.0, "Bader volume": 6.1}], "structure": {"elements, in order": "Al48Au49", "positions": [[13.3385, 0.8417, -5.167], [3.6776, 2.5738, -4.3114], [2.9145, 0.8228, -2.0452], [6.0075, 2.5676, -7.4153], [13.6565, 0.7594, -11.5212], [3.8589, 2.5482, -10.6111], [3.0464, 0.8336, -8.3718], [12.2903, 2.591, -1.1365], [6.9981, 0.7475, -5.3196], [10.1872, 2.5499, -4.3958], [9.142, 0.9882, -2.0753], [12.4892, 2.5497, -7.4364], [7.1901, 0.811, -11.4935], [11.5533, 2.5268, -10.7156], [9.452, 0.8976, -8.4533], [12.2329, 6.0399, -1.1289], [6.9776, 4.3963, -5.3155], [10.0236, 5.9963, -4.4056], [9.3371, 4.3567, -2.2414], [12.5076, 6.1471, -7.3359], [6.7474, 4.2347, 1.2554], [9.7155, 5.9389, 2.0361], [9.4576, 4.2238, -8.4495], [12.1752, 9.3448, -1.156], [7.0129, 7.6665, -5.2151], [9.9539, 9.3141, -4.1932], [9.2842, 7.613, -2.008], [11.9828, 9.483, 5.1584], [6.8245, 7.5797, 1.1499], [9.767, 9.3717, 2.0788], [8.9994, 7.6928, 4.2942], [5.8976, 5.9284, -1.1727], [13.3931, 4.298, -5.2215], [16.3576, 6.0066, -4.2618], [2.9499, 4.2953, -2.0136], [6.073, 6.04, -7.5183], [13.1697, 4.3323, 1.1747], [16.0337, 6.0564, 2.1504], [3.0349, 4.2762, -8.3724], [5.9221, 9.2222, -0.9692], [13.416, 7.8046, -5.1838], [16.2922, 9.4866, -4.3304], [15.5953, 7.69, -2.0387], [5.6877, 9.2967, 5.2035], [13.0985, 7.7379, 1.162], [16.0776, 9.4507, 2.007], [15.3552, 7.7959, 4.3248], [5.1375, 2.4936, -1.2472], [2.0233, 2.5511, -0.1402], [4.5643, 0.7958, -6.235], [14.0073, 2.5733, -3.1519], [5.2842, 0.8652, -3.2949], [2.2058, 2.541, -6.4473], [4.2944, 0.6702, 0.2604], [14.1066, 2.5499, -9.5299], [5.4211, 0.8228, -9.4827], [8.7671, 2.3532, 1.1621], [10.9445, 0.8316, -6.2795], [7.7402, 2.5515, -3.6012], [11.6073, 0.8326, -3.1229], [8.5384, 2.5786, -6.4704], [10.7937, 0.7982, -0.0543], [7.7036, 2.5654, -9.2963], [11.8792, 0.5603, -9.2513], [8.3324, 5.897, -0.1491], [10.9644, 4.2858, -6.2937], [7.6376, 6.0185, -3.211], [11.6729, 4.3144, -3.2207], [8.5592, 6.0007, -6.5489], [10.7415, 4.2926, 0.0238], [7.3592, 5.973, 3.2092], [11.8709, 4.5412, -9.3001], [8.2995, 9.3656, -0.0592], [10.9637, 7.809, -6.1907], [7.6656, 9.2796, -3.0845], [11.6291, 7.6232, -3.2045], [8.5323, 9.3337, -6.4609], [10.6845, 7.6828, 0.1729], [7.4104, 9.4057, 3.182], [11.3381, 7.6578, 3.1687], [14.5874, 6.0556, -0.0978], [4.5488, 4.3334, -6.2426], [14.019, 5.97, -3.1351], [5.299, 4.2666, -3.2616], [14.8886, 6.0623, -6.416], [4.2902, 4.4291, 0.2632], [13.7433, 6.0994, 3.2586], [5.4067, 4.2805, -9.4991], [14.6478, 9.3739, -0.1784], [17.2489, 7.7199, -6.167], [13.9459, 9.3893, -3.1119], [5.2486, 7.7393, -3.187], [14.8878, 9.5368, -6.5155], [17.0258, 7.5795, 0.1865], [13.7229, 9.4401, 3.1765], [5.0317, 7.7619, 3.1282], [7.473, 3.1614, -0.9853]]}}}}, "for reference, copper's vacancy, calculated alike": {"migration barrier, eV": {"r²SCAN": 0.81, "PBEsol": 0.82, "RPBE": 0.69}, "activation energy, with its formation, eV": {"r²SCAN": 1.96, "PBEsol": 2.07, "RPBE": 1.68}}, "run_times": ["r²SCAN relaxation of the crystal, and its stresses in each functional, in our DFT code (8 atoms): 270 s on 16 vCPUs (AMD EPYC).", "r²SCAN relaxation in our DFT code (96 atoms): 34 s on 16 vCPUs (Intel Xeon).", "r²SCAN single point, with a search for lower electronic states, in our DFT code, 9 runs (96 to 97 atoms): 17 to 25 s each on one H100.", "PBEsol single point, with a search for lower electronic states, in our DFT code, 9 runs (96 to 97 atoms): 12 to 20 s each on one H100.", "RPBE single point, with a search for lower electronic states, in our DFT code, 9 runs (96 to 97 atoms): 13 to 20 s each on one H100.", "r²SCAN vibrations in our DFT code, 2 runs (96 atoms): 24 s each on one H100.", "search for forms and paths on a learned potential (97 atoms): 1,345 s on 16 vCPUs (AMD EPYC).", "r²SCAN single points on proposed structures in our DFT code, 5 runs (97 atoms): 9 to 15 s each on one H100.", "r²SCAN relaxation in our DFT code, 3 runs (97 atoms): 10 to 11 s each on one H100.", "r²SCAN climbing-image elastic band in our DFT code, 3 runs (97 atoms): 28 to 33 s each on one H100.", "r²SCAN climbing-image elastic band in our DFT code, 4 runs (97 atoms): 838 to 2,548 s each on 16 vCPUs (Intel Xeon).", "r²SCAN vibrations, for some of the atoms, in our DFT code, 21 runs (97 atoms): 80 to 102 s each on one H100.", "r²SCAN vibrations, for some of the atoms, in our DFT code, 4 runs (97 atoms): 2,158 to 4,068 s each on 16 vCPUs (AMD EPYC, Intel Xeon 6975P-C)."]}